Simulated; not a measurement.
{"series": "Wet etching by HF₂⁻ with NH₄⁺, with 3 further water molecules: B–OSi(OH)₃, with OH or F on the centre", "what_changes": "the number of F groups on the centre", "about": "These values are gathered from the members' own records, and the series may have further members that aren't given here. A pair of members is compared in the methods that have both. The methods disagree on it if two put it in opposite orders, each by more than any stated margin, and it's otherwise too close to tell if one is within that margin. Signs are counted likewise. A percentage is null where the mean size is within the margin. Agreement between methods doesn't show that they're right.", "quantities": [{"quantity": "the free-energy barrier at 25 °C, in kJ/mol, as the largest rise from the separate reactants, their complex or an intermediate", "methods_and_checks": ["Each cluster is a free molecule, whose name gives the bond that breaks after a dash, or as atoms 1 and 2 of its SMILES, and one step's rate isn't a film's etch rate. The functionals' values are def2-TZVPD single points by PySCF 2.15.1, in SMD water unless another continuum is named, on B3LYP-D4's structures, which a learned potential proposed, and with B3LYP-D4's vibrations. Any CCSD(T) is Psi4 1.11's DLPNO, with MP2's correction to the basis limit and ωB97M-V's solvation. The separate reactants are the cluster alone, and the etchant with its waters, each at 1 mol/L but for water, which is pure. Every method's barrier is along the path whose top is the lowest found by ωB97M-V, though it may start from a minimum beside that path, and every method's highest free energy is on that same path, which needn't be the lowest by the other methods. These calculations missed their check against measurements. ωB97M-V's barriers are 13 kJ/mol (17%) off on average for molecules in water, and order 49 of 53 clearly different pairs rightly, but its differences are about as far off as the measured ones are large. Against films' etch rates it's 27 kJ/mol (30%) off for Si, Ge and their compounds, and 44 (54%) too low for metals' oxides. It orders only 24 of 35 clear pairs of films rightly, and wrongly makes nitride faster than silica in dilute HF, and Ge slower than Si in H₂O₂.", "The etchant's parts start together, and the cost of bringing them together from a dilute bath is left out."], "members": [{"member": "B(OH)₂–OSi(OH)₃", "note": "Associative. Its zero leaves out the coming together of HF₂⁻ and NH₄⁺ from a dilute bath, whose free energy is +11 kJ/mol by ωB97M-V at 1 mol/L, from three waters round each.", "ωB97M-V": 39.7, "PBE0-D3(BJ)": 38.0, "r²SCAN-D4": 31.0, "LC-ωPBE-D3(BJ)": 45.4, "ωB97M-V in C-PCM": 45.7}, {"member": "B(OH)F–OSi(OH)₃", "note": "Associative. Its zero leaves out the coming together of HF₂⁻ and NH₄⁺ from a dilute bath, whose free energy is +11 kJ/mol by ωB97M-V at 1 mol/L, from three waters round each. Its record lists a doubt.", "ωB97M-V": 49.5, "PBE0-D3(BJ)": 48.8, "r²SCAN-D4": 49.3, "LC-ωPBE-D3(BJ)": 56.1, "ωB97M-V in C-PCM": 49.9}], "agreement": {"margin": 4.0, "all methods": {"on_each_member's_sign": {"agree": 2, "disagree": 0}, "on_each_pair's_order": {"agree": 1, "disagree": 0}}, "PBE0-D3(BJ) against ωB97M-V": {"on_each_member's_sign": {"agree": 2, "disagree": 0}, "on_each_pair's_order": {"agree": 1, "disagree": 0}, "mean_difference": -1.2, "mean_absolute_difference_as_percent_of_the_mean_size": 2.7, "mean_absolute_difference_in_changes_between_members_as_percent_of_their_mean_size": 10.2}, "r²SCAN-D4 against ωB97M-V": {"on_each_member's_sign": {"agree": 2, "disagree": 0}, "on_each_pair's_order": {"agree": 1, "disagree": 0}, "mean_difference": -4.45, "mean_absolute_difference_as_percent_of_the_mean_size": 10.0, "mean_absolute_difference_in_changes_between_members_as_percent_of_their_mean_size": 86.7}, "LC-ωPBE-D3(BJ) against ωB97M-V": {"on_each_member's_sign": {"agree": 2, "disagree": 0}, "on_each_pair's_order": {"agree": 1, "disagree": 0}, "mean_difference": 6.15, "mean_absolute_difference_as_percent_of_the_mean_size": 13.8, "mean_absolute_difference_in_changes_between_members_as_percent_of_their_mean_size": 9.2}, "ωB97M-V in C-PCM against ωB97M-V": {"on_each_member's_sign": {"agree": 2, "disagree": 0}, "on_each_pair's_order": {"agree": 1, "disagree": 0}, "mean_difference": 3.2, "mean_absolute_difference_as_percent_of_the_mean_size": 7.2, "mean_absolute_difference_in_changes_between_members_as_percent_of_their_mean_size": 57.1}}}, {"quantity": "the path's highest free energy above the separate reactants at 25 °C, in kJ/mol", "methods_and_checks": ["Each cluster is a free molecule, whose name gives the bond that breaks after a dash, or as atoms 1 and 2 of its SMILES, and one step's rate isn't a film's etch rate. The functionals' values are def2-TZVPD single points by PySCF 2.15.1, in SMD water unless another continuum is named, on B3LYP-D4's structures, which a learned potential proposed, and with B3LYP-D4's vibrations. Any CCSD(T) is Psi4 1.11's DLPNO, with MP2's correction to the basis limit and ωB97M-V's solvation. The separate reactants are the cluster alone, and the etchant with its waters, each at 1 mol/L but for water, which is pure. Every method's barrier is along the path whose top is the lowest found by ωB97M-V, though it may start from a minimum beside that path, and every method's highest free energy is on that same path, which needn't be the lowest by the other methods. These calculations missed their check against measurements. ωB97M-V's barriers are 13 kJ/mol (17%) off on average for molecules in water, and order 49 of 53 clearly different pairs rightly, but its differences are about as far off as the measured ones are large. Against films' etch rates it's 27 kJ/mol (30%) off for Si, Ge and their compounds, and 44 (54%) too low for metals' oxides. It orders only 24 of 35 clear pairs of films rightly, and wrongly makes nitride faster than silica in dilute HF, and Ge slower than Si in H₂O₂.", "The etchant's parts start together, and the cost of bringing them together from a dilute bath is left out."], "members": [{"member": "B(OH)₂–OSi(OH)₃", "ωB97M-V": 39.7, "PBE0-D3(BJ)": 38.0, "r²SCAN-D4": 31.0, "LC-ωPBE-D3(BJ)": 45.4, "ωB97M-V in C-PCM": 45.7}, {"member": "B(OH)F–OSi(OH)₃", "ωB97M-V": 27.3, "PBE0-D3(BJ)": 24.2, "r²SCAN-D4": 20.3, "LC-ωPBE-D3(BJ)": 33.3, "ωB97M-V in C-PCM": 28.1}], "agreement": {"margin": 4.0, "all methods": {"on_each_member's_sign": {"agree": 2, "disagree": 0}, "on_each_pair's_order": {"agree": 1, "disagree": 0}}, "PBE0-D3(BJ) against ωB97M-V": {"on_each_member's_sign": {"agree": 2, "disagree": 0}, "on_each_pair's_order": {"agree": 1, "disagree": 0}, "mean_difference": -2.4, "mean_absolute_difference_as_percent_of_the_mean_size": 7.2, "mean_absolute_difference_in_changes_between_members_as_percent_of_their_mean_size": 11.3}, "r²SCAN-D4 against ωB97M-V": {"on_each_member's_sign": {"agree": 2, "disagree": 0}, "on_each_pair's_order": {"agree": 1, "disagree": 0}, "mean_difference": -7.85, "mean_absolute_difference_as_percent_of_the_mean_size": 23.4, "mean_absolute_difference_in_changes_between_members_as_percent_of_their_mean_size": 13.7}, "LC-ωPBE-D3(BJ) against ωB97M-V": {"on_each_member's_sign": {"agree": 2, "disagree": 0}, "on_each_pair's_order": {"agree": 1, "disagree": 0}, "mean_difference": 5.85, "mean_absolute_difference_as_percent_of_the_mean_size": 17.5, "mean_absolute_difference_in_changes_between_members_as_percent_of_their_mean_size": 2.4}, "ωB97M-V in C-PCM against ωB97M-V": {"on_each_member's_sign": {"agree": 2, "disagree": 0}, "on_each_pair's_order": {"agree": 1, "disagree": 0}, "mean_difference": 3.4, "mean_absolute_difference_as_percent_of_the_mean_size": 10.1, "mean_absolute_difference_in_changes_between_members_as_percent_of_their_mean_size": 41.9}}}]}